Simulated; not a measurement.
{"formula": "PdSc6S4", "space_group": "Cmcm", "property": "orbital make-up of the electronic states", "method": {"name": "r²SCAN, with Löwdin's projections of the states", "program": "our DFT code", "known_error": "In our tests on 61 crystals, our DFT code and VASP agreed within 0.05 eV on a centre and 1 point on a share nine times in ten, but another choice of orbitals often changes a share by 10 to 60% of itself, and typically moves a centre by 0.1 eV, or by 0.3 for an early metal's d and 0.7 for a metal's p."}, "notes": ["Our DFT code projects the states on free atoms' orbitals, made orthogonal by Löwdin's method, and our own script averages over energy, so counts and shares are approximate.", "A shell's centre is the mean energy of the middle 80% of its filled states, over all its element's atoms, and its marks are the means around their 10% and 90% points. Its count includes its share of the bonds, so a formally empty shell has one too.", "Energies are from the Fermi level, and states are counted down to −12 eV, or −17 for Sc 3d and S 3p. A shell may have gaps between its marks, so its centre is a mean and needn't be a level. Weight in a distant band can pull a mark far out, and the centre too.", "Densities of states are of both spins, and are converged to about 5%, except beside narrow peaks and in dips. Those at the Fermi level are averaged over about 0.1 eV, so beside a steep edge they take in its tail.", "The rest of the states lies in shells that aren't named, such as most elements' outer s, or in no orbital, as between the atoms. Most metals' empty p shells aren't projected on, so their neighbours' counts and shares take in part of that weight.", "The d shell of Sc is wide enough to take in part of the neighbours' states, so its weight in the filled states and at the Fermi level can be too high."], "structure": {"cell": {"a": 3.621, "b": 12.076, "c": 18.846}, "sites": [["Pd", "4c", 0, 0.166, 0.25], ["Sc", "4a", 0, 0, 0], ["Sc", "4c", 0, 0.8324, 0.25], ["Sc", "8f", 0, 0.2742, 0.0883], ["Sc", "8f", 0, 0.446, 0.665], ["S", "8f", 0, 0.0863, 0.6241], ["S", "8f", 0, 0.3598, 0.5396]], "relaxed_in": "r²SCAN", "starting_structure": "a guess, made by putting other elements into another crystal's structure, and relaxing or resizing it with learned potentials"}, "values": {"filled_shells": {"Pd 4d": {"electrons_per_atom": 9.2, "centre_eV": -3.5, "lower_mark_eV": -4.0, "upper_mark_eV": -3.2}, "Sc 3d": {"electrons_per_atom": 1.9, "centre_eV": -2.8, "lower_mark_eV": -8.3, "upper_mark_eV": -0.3}, "S 3p": {"electrons_per_atom": 4.8, "centre_eV": -5.55, "lower_mark_eV": -6.9, "upper_mark_eV": -4.4}}, "states_at_the_fermi_level_per_eV_per_atom": 0.48, "mean_states_per_eV_per_atom_in_ranges_from_the_fermi_level": {"−1.5 to 0 eV": 0.48, "−0.3 to 0 eV": 0.49, "0 to 0.3 eV": 0.56, "0 to 1.5 eV": 0.83}, "shares_at_the_fermi_level_percent": {"Sc 3d": 79, "S 3p": 5, "Pd 4d": 3, "the rest": 14}, "states_at_the_fermi_level_per_eV_per_atom_of_its_element": {"Pd 4d": 0.15, "Sc 3d": 0.7, "S 3p": 0.062}}, "ground_state": {"method": "r²SCAN", "program": "our DFT code", "energy_above_hull_meV_per_atom": 2, "magnetic_order": "none"}, "notes_on_the_results": {"notes": ["Within 1.5 eV of the Fermi level the density of states, per eV and atom and averaged over about 0.1 eV, is highest (1.12) at +1.05 eV. Within 1.5 eV of the Fermi level it is lowest (0.081) at the lower end of that range."]}, "run_times": {"this_property": ["Our DFT code, r²SCAN single point with density of states (22 atoms, 300 k-points, 1,444-point k-mesh for the density of states): 4.7 min on 16 vCPUs (Intel Xeon)."]}}